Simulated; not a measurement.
{"formula": "Sr3Pt8Ga", "space_group": "R3m", "property": "plasma frequency and Fermi velocity", "method": {"name": "r²SCAN", "program": "The DFT code and BoltzTraP2 26.3.1", "known_error": "In our tests on 28 metals, its plasma frequencies missed the measured ones by 13% in the median and were mostly too high, most of all in the magnets Fe and FeSn, at 1.7 and 2.6 times the measured."}, "notes": ["BoltzTraP2 interpolated the bands from 98 irreducible k-points. The sums over the Fermi surface are at 300 K, without spin–orbit coupling. The plasma frequency is Drude's, unscreened. All electrons are taken to have one mean free path λ, which isn't calculated. Correlations that make electrons heavier are left out."], "caution": "The crystal's structure or ground state is in some doubt; see the notes after the results.", "values": {"plasma_frequency_eV": 3.59, "rms_fermi_velocity_1e5_m_per_s": 5.22, "resistivity_times_mean_free_path_1e-16_ohm_m2": 21.0, "lowest_plasma_frequency_eV": 3.37, "highest_plasma_frequency_eV": 3.69, "resistivity_times_mean_free_path_along_best_axis_1e-16_ohm_m2": 19.4, "resistivity_times_mean_free_path_along_worst_axis_1e-16_ohm_m2": 25.3}, "structure": {"cell": {"a": 5.503, "c": 26.682}, "sites": [["Sr", "3a", 0, 0, 0], ["Sr", "3a", 0, 0, 0.1298], ["Sr", "3a", 0, 0, 0.5154], ["Pt", "3a", 0, 0, 0.3152], ["Pt", "3a", 0, 0, 0.8169], ["Pt", "9b", 0.1664, 0.8336, 0.3995], ["Pt", "9b", 0.1664, 0.8336, 0.9006], ["Ga", "3a", 0, 0, 0.6533]], "relaxed_in": "r²SCAN", "starting_structure": "a guess, made by putting other elements into a known structure and scaling its cell"}, "ground_state": {"method": "r²SCAN", "program": "dft", "energy_above_hull_meV_per_atom": 70, "magnetic_order": "none"}, "notes_on_the_results": {"notes": ["The plasma frequency is 3.69 eV in the ab plane and 3.37 along c, with a root mean square of 3.59. On their own k-mesh, these sums have 0.35 states per eV and atom at the Fermi level.", "The resistivity times λ is 19.4 × 10⁻¹⁶ Ω m² in the ab plane and 25.3 along c, with a harmonic mean of 21.0.", "The remaining notes are on the crystal's structure and ground state.", "The crystal's relaxation moved far from the starting structure."]}, "run_times": {"this_property": ["r²SCAN single point with band energies (12 atoms, 196 k-points, bands at 48 k-points): 62 s on 4 vCPUs (Intel Xeon).", "r²SCAN single point with band energies, 2 runs (12 atoms, 196 k-points): 12 s (bands at 98 k-points) and 60 s (bands at 320 k-points) on 16 vCPUs.", "BoltzTraP2, band interpolation and Boltzmann transport, 2 runs (12 atoms, 7 bands): 4 s (48 irreducible k-points) and 4 s (98 irreducible k-points) on 4 vCPUs (AMD EPYC).", "Together these used 24 vCPU-minutes."]}}